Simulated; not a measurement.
{"formula": "Zr2AuGa3", "space_group": "Cm", "property": "orbital make-up of the electronic states", "method": {"name": "r²SCAN, with Löwdin's projections of the states", "program": "our DFT code", "known_error": "In our tests on 61 crystals, our DFT code and VASP agreed within 0.05 eV on a centre and 1 point on a share nine times in ten, but another choice of orbitals often changes a share by 10 to 60% of itself, and typically moves a centre by 0.1 eV, or by 0.3 for an early metal's d and 0.7 for a metal's p."}, "notes": ["Our DFT code projects the states on free atoms' orbitals, made orthogonal by Löwdin's method, and our own script averages over energy, so counts and shares are approximate.", "A shell's centre is the mean energy of the middle 80% of its filled states, over all its element's atoms, and its marks are the means around their 10% and 90% points. Its count includes its share of the bonds, so a formally empty shell has one too.", "Energies are from the Fermi level, and states are counted down to −12 eV, or −17 for Zr 4d, Ga 4s and Ga 4p. A shell may have gaps between its marks, so its centre is a mean and needn't be a level. Weight in a distant band can pull a mark far out, and the centre too.", "Densities of states are of both spins, and are converged to about 5%, except beside narrow peaks and in dips. Those at the Fermi level are averaged over about 0.1 eV, so beside a steep edge they take in its tail.", "The rest of the states lies in shells that aren't named, such as most elements' outer s, or in no orbital, as between the atoms. Most metals' empty p shells aren't projected on, so their neighbours' counts and shares take in part of that weight.", "These states are calculated without spin–orbit coupling, which would split Au 5d."], "structure": {"cell": {"a": 10.158, "b": 4.156, "c": 6.683, "beta": 130.53}, "sites": [["Zr", "2a", 0, 0, 0], ["Zr", "2a", 0.1108, 0, 0.6159], ["Au", "2a", 0.3896, 0, 0.2081], ["Ga", "2a", 0.3933, 0, 0.6097], ["Ga", "2a", 0.7091, 0, 0.4248], ["Ga", "2a", 0.7098, 0, 0.0088]], "relaxed_in": "r²SCAN", "starting_structure": "a guess, made by putting other elements into another crystal's structure, and relaxing or resizing it with learned potentials"}, "values": {"filled_shells": {"Zr 4d": {"electrons_per_atom": 3.1, "centre_eV": -2.0, "lower_mark_eV": -6.4, "upper_mark_eV": -0.4}, "Au 5d": {"electrons_per_atom": 9.5, "centre_eV": -5.6, "lower_mark_eV": -6.7, "upper_mark_eV": -4.0}, "Ga 4s": {"electrons_per_atom": 1.0, "centre_eV": -7.3, "lower_mark_eV": -9.9, "upper_mark_eV": -2.9}, "Ga 4p": {"electrons_per_atom": 2.4, "centre_eV": -3.45, "lower_mark_eV": -7.8, "upper_mark_eV": -0.9}}, "states_at_the_fermi_level_per_eV_per_atom": 0.39, "mean_states_per_eV_per_atom_in_ranges_from_the_fermi_level": {"−1.5 to 0 eV": 0.58, "−0.3 to 0 eV": 0.43, "0 to 0.3 eV": 0.4, "0 to 1.5 eV": 0.38}, "shares_at_the_fermi_level_percent": {"Zr 4d": 69, "Ga 4p": 19, "Au 5d": 5, "Ga 4s": 3, "the rest": 5}, "states_at_the_fermi_level_per_eV_per_atom_of_its_element": {"Zr 4d": 0.81, "Au 5d": 0.11, "Ga 4s": 0.021, "Ga 4p": 0.15}}, "ground_state": {"method": "r²SCAN", "program": "our DFT code", "energy_above_hull_meV_per_atom": 16, "magnetic_order": "none"}, "notes_on_the_results": {"notes": ["Within 1.5 eV of the Fermi level the density of states, per eV and atom and averaged over about 0.1 eV, is highest (0.77) at −0.70 eV. It stays above half of that from −2.73 to +0.62 eV, which reaches beyond those 1.5 eV. Within 1.5 eV of the Fermi level it is lowest (0.27) at +0.85 eV."]}, "run_times": {"this_property": ["Our DFT code, r²SCAN single point with density of states (6 atoms, 10×10×10 k-mesh, 18×18×18 k-mesh for the density of states): 78 s on 16 vCPUs (AMD EPYC)."]}}